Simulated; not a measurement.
{"formula": "RbLaPo2", "space_group": "R-3m", "property": "band gap", "method": {"name": "HSE06, without phonons or spin–orbit coupling, but for the values that name the coupling", "program": "dft", "known_error": "We have no test against measurement on compounds of Po or At, and in our tests on 56 of Tl, Pb or Bi, HSE06 without spin–orbit coupling missed the measured gap by 0.5 eV on average, and was usually too wide."}, "notes": ["The change that spin–orbit coupling makes to the gap is from HSE06 made self-consistent with it.", "The gap with the coupling is the one to compare with measurement.", "In our tests on 16 gaps under 4 eV, HSE06 with the coupling was 0.2 eV narrower than measured on average, and it can be 1 eV narrower in an ionic crystal.", "Coordinates of k are in the reciprocal axes of the conventional cell.", "The remaining notes are on the crystal's structure and ground state.", "Nearly all the compounds of Po from which the hull is built are copies of like elements' compounds, so a missing competing phase is likelier than usual."], "structure": {"cell": {"a": 4.798, "c": 25.787}, "sites": [["Rb", "3a", 0, 0, 0], ["La", "3b", 0, 0, 0.5], ["Po", "6c", 0, 0, 0.2375]], "relaxed_in": "r²SCAN+rVV10", "starting_structure": "a guess, made by putting other elements into another crystal's structure, with its cell estimated from like compounds, by learned potentials and a fit to DFT's volumes"}, "values": {"band_gap_eV": 1.94, "gap_type": "indirect", "valence_top_at": "Γ", "conduction_bottom_at": "zone-boundary point k = (0, 0.5, 1)", "least_direct_gap_eV": 2.56, "least_direct_gap_at": "zone-boundary point k = (0, 0.5, 1)", "band_gap_with_spin_orbit_eV": 1.14, "least_direct_gap_with_spin_orbit_eV": 1.91}, "ground_state": {"method": "r²SCAN+rVV10", "program": "dft", "energy_above_hull_meV_per_atom": 0, "band_gap_eV": 1.71, "band_gap_with_spin_orbit_eV": 1.03, "magnetic_order": "none"}, "run_times": {"this_property": ["HSE06 single point with band energies, 2 runs (4 atoms): 11 s (25 k-points, bands at 1 k-point) and 16 s (50 k-points, bands at 2 k-points) on 16 vCPUs (Intel Xeon).", "HSE06+SOC single point with band energies (4 atoms, 25 k-points, bands at 1 k-point): 72 s on 16 vCPUs (Intel Xeon).", "Together these used 26 vCPU-minutes."]}}